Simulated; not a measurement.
{"material": "P3₁21 Se(10-10) on Fm-3m MgO(100)", "family": "junctions of semiconductors and insulators", "design": {"substrate": "MgO", "film": "Se", "fit": 1}, "method": "One abrupt interface between two stoichiometric slabs in vacuum, at 0 K, with the film strained to the substrate. Indices are on the axes of each space group's standard setting. Each crystal was relaxed beforehand in r²SCAN+rVV10 in VASP. The learned potential PET-MAD ranked its faces and endings, and with D3 chose the arrangement, and but for magnetic metals and some other magnets set the film's thinning and inner displacements and each slab's far face, which DFT holds as they are. r²SCAN+rVV10 in our DFT code (PAW, 480 eV, dipole correction) relaxed up to 6 Å on each side of the interface, and the same atoms of each slab alone, for up to three pairs of endings. The values are those of the pair with the highest work of separation less the cost of its two cuts, which is the potential's less what the bare slabs gain in DFT. Band edges are those of the unstrained bulk crystals in HSE06, plus any spin–orbit shift from r²SCAN in VASP, lined up by the atoms' potentials in each slab's middle, and followed to the interface along any field there.", "check_against_measurements": {"summary": "The valence offsets were compared with published measurements on 103 pairs, whatever face was measured, and the conduction offsets on 40, many of them derived from measured gaps. They were 0.91 and 0.93 eV off (root mean square). Half of the valence offsets were within 0.38 eV, but 19 missed by over 1 eV, and the worst by 3.9 eV. Sorted afterwards, those with a face that is said to be made neutral by a partly filled plane, or with a warning of a field, did no better than predicting no change, and those with a gap of over 6 eV were about 1.2 eV off. The work and the dipole are unchecked. About a fifth of the library was added after this comparison: most of its magnets, ordered alloys and semimetals, every crystal of over 24 atoms, and those with Pr, Nd or a noble gas.", "properties": {"valence offset": {"bar": "missed, with a mean error in a change of 0.92 eV, against a bar of 0.35 and 1.76 for predicting no change", "least_change_taken_as_resolved": "0.95 eV"}, "conduction offset": {"bar": "missed, with a mean error in a change of 0.70 eV, against a bar of 0.35 and 1.42 for predicting no change", "least_change_taken_as_resolved": "0.95 eV"}}}, "known_limit": "Our DFT code often warns that a k-mesh, which is shifted off Γ, lacks the crystal's symmetry. For 107 bulk crystals with that warning, the HSE06 gaps were within 0.1 eV of VASP's. Its effect on the slabs is untested.", "warnings": ["Nothing tests how far the two crystals would react in time, or whether this interface could be grown. Other faces, endings or oxygen contents can give very different values."], "substrate": {"formula": "MgO", "space_group": "Fm-3m", "lattice_lengths_A": [4.185, 4.185, 4.185], "face": "(100)", "cells_in_the_ending": 1, "outer_planes_before_relaxing": "MgO, MgO at 2.1 Å", "on_the_relaxed_bare_face": "each element's outermost atom lies at a depth of 0.0 Å for O and 0.0 Å for Mg", "hse06_gap_eV": 6.69, "r2scan_rvv10_gap_without_spin_orbit_coupling_eV": 5.78, "spin_orbit_coupling_included": false, "bare_ionisation_energy_eV": 6.3, "bare_electron_affinity_eV": -0.39}, "film": {"formula": "Se", "space_group": "P3_121", "lattice_lengths_A": [4.312, 4.312, 5.031], "face": "(10-10)", "cells_in_the_ending": 1, "outer_planes_before_relaxing": "Se, Se at 0.9 Å, Se at 1.7 Å", "note": "The lattice lengths are the unstrained crystal's, and the bare levels the strained film's.", "hse06_gap_eV": 1.57, "r2scan_rvv10_gap_without_spin_orbit_coupling_eV": 1.09, "spin_orbit_coupling_included": true, "bare_ionisation_energy_eV": 5.48, "bare_electron_affinity_eV": 3.91}, "fit": "4 cells of Se(10-10) on 10 of MgO(100), with [1-210] along [001], in 87.6 Å² and 252 atoms; the film is strained by +4.0% and −2.9% in the plane and −1.5% along its normal", "values": {"valence_offset_eV": 1.17, "conduction_offset_eV": -3.95, "work_of_separation_J_per_m2": 0.32, "shortest_distance_across_A": 3.0, "interface_dipole_eV": 0.36, "alignment": "straddling (type I), with the lower conduction edge in Se and the higher valence edge in Se"}, "standard_errors": {}, "definitions": {"valence_offset_eV": "The film's valence edge less the substrate's.", "conduction_offset_eV": "The film's conduction edge less the substrate's.", "work_of_separation_J_per_m2": "The energy to part the interface into two relaxed slabs, with the film still strained.", "shortest_distance_across_A": "The shortest distance between an atom of the substrate and one of the film.", "interface_dipole_eV": "How far joining raises the film's levels against the substrate's, from where a common vacuum level puts them."}, "search": ["the learned potential PET-MAD, with D3's dispersion, relaxed 32 placings, and has a work of separation of 0.59 J/m² for this one", "MgO ends, before relaxing and in one cell of its face, in MgO, MgO at 2.1 Å", "Se ends, before relaxing and in one cell of its face, in Se, Se at 0.9 Å, Se at 1.7 Å", "Se is chiral, and the search may have laid it in either hand"], "other_endings": [], "bonding": "shortest distance across 3.00 Å (Se–O, the film's atom first); contacts within 1.17 times their covalent radii and 0.7 Å of both atoms' shortest: Se–Mg 1.1 per nm² at 3.03 Å", "structure": {"cell_A": [[2.959, 2.959, 0.0], [-14.795, 14.795, 0.0], [0.0, 0.0, 53.76]], "symbols": "Mg O Mg O Mg O Mg O Mg O Mg O Mg O Mg O Mg O Mg O Mg O Mg O Mg O Mg O Mg O Mg O Mg O Mg O Mg O Mg O Mg O Mg O Mg O Mg O Mg O Mg O Mg O Mg O Mg O Mg O Mg O Mg O Mg O Mg O Mg O Mg O Mg O Mg O Mg O Mg O Mg O Mg O Mg O Mg O Mg O Mg O Mg O Mg O Mg O Mg O Mg O Mg O Mg O Mg O Mg O Mg O Mg O Mg O Mg O Mg O Mg O Mg O Mg O Mg O Mg O Mg O Mg O Mg O Mg O Mg O Mg O Mg O Mg O Mg O Mg O Mg O Mg O Mg O Mg O Mg O Mg O Mg O Mg O Mg O Mg O Mg O Mg O Mg O Mg O Mg O Se Se Se Se Se Se Se Se Se Se Se Se Se Se Se Se Se Se Se Se Se Se Se Se Se Se Se Se Se Se Se Se Se Se Se Se Se Se Se Se Se Se Se Se Se Se Se Se Se Se Se Se Se Se Se Se Se Se Se Se Se Se Se Se Se Se Se Se Se Se Se Se", "substrate_atoms": 180, "positions_from_the_learned_potential_A": [[-8.88, 14.8, 7.01], [-10.36, 13.32, 7.0], [-10.36, 13.32, 9.1], [-8.88, 14.79, 9.12], [-8.88, 14.8, 11.2], [-10.36, 13.32, 11.22], [-10.36, 13.32, 13.3], [-11.84, 14.8, 13.3], [-11.84, 11.84, 15.39], [-10.36, 13.32, 15.39], [-10.36, 13.32, 17.48], [-8.88, 11.84, 17.48], [-11.83, 11.84, 19.59], [-10.35, 13.32, 19.55], [-10.35, 13.33, 21.67], [-11.83, 11.85, 21.63], [-11.81, 11.84, 23.8], [-10.32, 13.34, 23.71], [-11.84, 14.8, 7.01], [-10.36, 16.27, 7.0], [-10.36, 16.27, 9.1], [-11.84, 14.79, 9.12], [-11.84, 14.8, 11.2], [-10.36, 16.27, 11.22], [-13.32, 13.32, 13.3], [-14.8, 14.8, 13.3], [-11.84, 14.8, 15.39], [-13.32, 13.32, 15.39], [-13.32, 13.32, 17.48], [-11.84, 11.84, 17.48], [-11.83, 14.8, 19.59], [-13.31, 13.32, 19.55], [-13.3, 13.33, 21.69], [-11.82, 14.81, 21.64], [-11.81, 14.81, 23.77], [-13.29, 13.34, 23.76], [-5.92, 11.84, 7.01], [-7.4, 10.36, 7.0], [-7.4, 10.36, 9.1], [-5.92, 11.84, 9.12], [-5.92, 11.84, 11.2], [-7.4, 10.36, 11.22], [-7.4, 10.36, 13.3], [-8.88, 11.84, 13.3], [-8.88, 8.88, 15.39], [-7.4, 10.36, 15.39], [-7.4, 10.36, 17.48], [-5.92, 8.88, 17.48], [-5.91, 11.83, 19.6], [-7.4, 10.35, 19.55], [-7.4, 10.35, 21.69], [-5.92, 11.83, 21.65], [-5.93, 11.85, 23.81], [-7.42, 10.38, 23.75], [-8.88, 11.84, 7.01], [-7.4, 13.32, 7.0], [-7.4, 13.32, 9.1], [-8.88, 11.84, 9.12], [-8.88, 11.84, 11.2], [-7.4, 13.32, 11.22], [-10.36, 10.36, 13.3], [-11.84, 11.84, 13.3], [-8.88, 11.84, 15.39], [-10.36, 10.36, 15.39], [-10.36, 10.36, 17.48], [-5.92, 11.84, 17.48], [-8.87, 11.84, 19.59], [-10.35, 10.36, 19.55], [-10.35, 10.36, 21.68], [-8.87, 11.84, 21.63], [-8.87, 11.85, 23.74], [-10.35, 10.37, 23.73], [-2.96, 8.88, 7.01], [-4.44, 7.4, 7.0], [-4.44, 7.4, 9.1], [-2.96, 8.88, 9.12], [-2.96, 8.88, 11.2], [-4.44, 7.4, 11.22], [-4.44, 7.4, 13.3], [-5.92, 8.88, 13.3], [-5.92, 5.92, 15.39], [-4.44, 7.4, 15.39], [-4.44, 7.4, 17.48], [-2.96, 5.92, 17.48], [-2.96, 8.87, 19.6], [-4.44, 7.39, 19.56], [-4.45, 7.39, 21.72], [-2.97, 8.87, 21.66], [-2.98, 8.86, 23.86], [-4.45, 7.38, 23.79], [-5.92, 8.88, 7.01], [-4.44, 10.36, 7.0], [-4.44, 10.36, 9.1], [-5.92, 8.88, 9.12], [-5.92, 8.88, 11.2], [-4.44, 10.36, 11.22], [-7.4, 7.4, 13.3], [-8.88, 8.88, 13.3], [-5.92, 8.88, 15.39], [-7.4, 7.4, 15.39], [-7.4, 7.4, 17.48], [-5.92, 5.92, 17.48], [-5.92, 8.87, 19.6], [-4.44, 10.35, 19.56], [-4.45, 10.34, 21.71], [-5.93, 8.87, 21.66], [-5.94, 8.86, 23.81], [-4.47, 10.34, 23.75], [-0.0, 5.92, 7.01], [-1.48, 4.44, 7.0], [-1.48, 4.44, 9.1], [-0.0, 5.92, 9.12], [-0.0, 5.92, 11.2], [-1.48, 4.44, 11.22], [-1.48, 4.44, 13.3], [-2.96, 5.92, 13.3], [-2.96, 2.96, 15.39], [-1.48, 4.44, 15.39], [-1.48, 4.44, 17.48], [-0.0, 2.96, 17.48], [-0.0, 5.92, 19.6], [-1.48, 4.44, 19.55], [-1.48, 4.44, 21.69], [-0.0, 5.91, 21.65], [-0.0, 5.91, 23.79], [-1.47, 4.42, 23.75], [-2.96, 5.92, 7.01], [-1.48, 7.4, 7.0], [-1.48, 7.4, 9.1], [-2.96, 5.92, 9.12], [-2.96, 5.92, 11.2], [-1.48, 7.4, 11.22], [-4.44, 4.44, 13.3], [-5.92, 5.92, 13.3], [-2.96, 5.92, 15.39], [-4.44, 4.44, 15.39], [-4.44, 4.44, 17.48], [-0.0, 5.92, 17.48], [-2.97, 5.92, 19.6], [-1.48, 7.39, 19.56], [-1.5, 7.39, 21.7], [-2.97, 5.91, 21.65], [-2.97, 5.89, 23.8], [-1.5, 7.36, 23.74], [2.96, 2.96, 7.01], [1.48, 1.48, 7.0], [1.48, 1.48, 9.1], [2.96, 2.96, 9.12], [2.96, 2.96, 11.2], [1.48, 1.48, 11.22], [1.48, 1.48, 13.3], [-0.0, 2.96, 13.3], [0.0, 0.0, 15.39], [1.48, 1.48, 15.39], [1.48, 1.48, 17.48], [-11.84, 14.8, 17.48], [-14.79, 14.8, 19.59], [-13.31, 16.28, 19.55], [-13.3, 16.28, 21.69], [-14.78, 14.8, 21.65], [-14.78, 14.81, 23.82], [-13.28, 16.29, 23.74], [-0.0, 2.96, 7.01], [1.48, 4.44, 7.0], [1.48, 4.44, 9.1], [-0.0, 2.96, 9.12], [-0.0, 2.96, 11.2], [1.48, 4.44, 11.22], [-1.48, 1.48, 13.3], [-2.96, 2.96, 13.3], [-0.0, 2.96, 15.39], [-1.48, 1.48, 15.39], [1.48, 4.44, 17.48], [2.96, 2.96, 17.48], [0.0, 2.96, 19.59], [-1.48, 1.48, 19.55], [-1.47, 1.48, 21.68], [0.01, 2.96, 21.64], [0.02, 2.97, 23.77], [-1.48, 1.49, 23.73], [-4.86, 9.17, 46.76], [-4.58, 6.95, 46.01], [-2.36, 6.72, 45.1], [-6.26, 7.65, 42.98], [-3.06, 8.38, 42.15], [-3.76, 5.19, 41.32], [-4.75, 9.14, 39.31], [-4.53, 6.9, 38.47], [-2.28, 6.67, 37.64], [-6.23, 7.66, 35.63], [-3.06, 8.38, 34.8], [-3.76, 5.19, 33.96], [-4.75, 9.14, 31.95], [-4.53, 6.88, 31.13], [-2.3, 6.63, 30.3], [-5.88, 7.8, 28.23], [-5.62, 5.69, 27.1], [-3.28, 5.46, 26.69], [-1.16, 5.47, 46.76], [-0.88, 3.25, 46.01], [1.33, 3.02, 45.1], [-2.56, 3.95, 42.98], [0.64, 4.68, 42.15], [-0.06, 1.49, 41.32], [-1.05, 5.44, 39.31], [-0.84, 3.2, 38.47], [1.42, 2.97, 37.64], [-2.53, 3.96, 35.63], [0.64, 4.68, 34.8], [-0.06, 1.49, 33.96], [-1.05, 5.44, 31.95], [-0.84, 3.18, 31.14], [1.39, 2.94, 30.31], [-2.44, 3.83, 28.21], [0.63, 4.6, 27.24], [-0.07, 1.28, 26.52], [-12.26, 16.57, 46.76], [-11.97, 14.34, 46.01], [-9.76, 14.11, 45.1], [-13.66, 15.05, 42.98], [-10.45, 15.78, 42.15], [-11.16, 12.59, 41.32], [-12.15, 16.54, 39.31], [-11.93, 14.3, 38.47], [-9.68, 14.07, 37.64], [-13.62, 15.06, 35.63], [-10.45, 15.78, 34.8], [-11.16, 12.59, 33.96], [-12.15, 16.54, 31.95], [-11.9, 14.3, 31.09], [-9.64, 14.08, 30.3], [-13.63, 14.97, 28.26], [-10.51, 15.7, 27.44], [-11.25, 12.61, 26.53], [-8.56, 12.87, 46.76], [-8.28, 10.65, 46.01], [-6.06, 10.41, 45.1], [-9.96, 11.35, 42.98], [-6.75, 12.08, 42.15], [-7.46, 8.89, 41.32], [-8.45, 12.84, 39.31], [-8.23, 10.6, 38.47], [-5.98, 10.37, 37.64], [-9.93, 11.36, 35.63], [-6.75, 12.08, 34.8], [-7.46, 8.89, 33.96], [-8.45, 12.84, 31.95], [-8.2, 10.62, 31.04], [-5.94, 10.38, 30.29], [-9.7, 11.54, 28.04], [-9.21, 9.37, 27.12], [-6.84, 9.24, 26.62]], "relaxed_positions_A": [[-8.88, 14.8, 7.01], [-10.36, 13.32, 7.0], [-10.36, 13.32, 9.1], [-8.88, 14.79, 9.12], [-8.88, 14.8, 11.2], [-10.36, 13.32, 11.22], [-10.36, 13.32, 13.3], [-11.84, 14.8, 13.3], [-11.84, 11.84, 15.39], [-10.36, 13.32, 15.39], [-10.36, 13.32, 17.48], [-8.88, 11.84, 17.48], [-11.84, 11.84, 19.58], [-10.36, 13.32, 19.58], [-10.35, 13.31, 21.68], [-11.83, 11.84, 21.68], [-11.82, 11.82, 23.78], [-10.34, 13.32, 23.8], [-11.84, 14.8, 7.01], [-10.36, 16.27, 7.0], [-10.36, 16.27, 9.1], [-11.84, 14.79, 9.12], [-11.84, 14.8, 11.2], [-10.36, 16.27, 11.22], [-13.32, 13.32, 13.3], [-14.8, 14.8, 13.3], [-11.84, 14.8, 15.39], [-13.32, 13.32, 15.39], [-13.32, 13.32, 17.48], [-11.84, 11.84, 17.48], [-11.83, 14.8, 19.58], [-13.31, 13.32, 19.59], [-13.31, 13.32, 21.69], [-11.83, 14.8, 21.69], [-11.83, 14.8, 23.77], [-13.3, 13.32, 23.81], [-5.92, 11.84, 7.01], [-7.4, 10.36, 7.0], [-7.4, 10.36, 9.1], [-5.92, 11.84, 9.12], [-5.92, 11.84, 11.2], [-7.4, 10.36, 11.22], [-7.4, 10.36, 13.3], [-8.88, 11.84, 13.3], [-8.88, 8.88, 15.39], [-7.4, 10.36, 15.39], [-7.4, 10.36, 17.48], [-5.92, 8.88, 17.48], [-5.92, 11.83, 19.58], [-7.4, 10.35, 19.58], [-7.4, 10.35, 21.68], [-5.92, 11.83, 21.68], [-5.92, 11.82, 23.77], [-7.4, 10.35, 23.82], [-8.88, 11.84, 7.01], [-7.4, 13.32, 7.0], [-7.4, 13.32, 9.1], [-8.88, 11.84, 9.12], [-8.88, 11.84, 11.2], [-7.4, 13.32, 11.22], [-10.36, 10.36, 13.3], [-11.84, 11.84, 13.3], [-8.88, 11.84, 15.39], [-10.36, 10.36, 15.39], [-10.36, 10.36, 17.48], [-5.92, 11.84, 17.48], [-8.88, 11.83, 19.58], [-10.36, 10.36, 19.58], [-10.35, 10.35, 21.68], [-8.88, 11.83, 21.68], [-8.87, 11.83, 23.76], [-10.35, 10.35, 23.79], [-2.96, 8.88, 7.01], [-4.44, 7.4, 7.0], [-4.44, 7.4, 9.1], [-2.96, 8.88, 9.12], [-2.96, 8.88, 11.2], [-4.44, 7.4, 11.22], [-4.44, 7.4, 13.3], [-5.92, 8.88, 13.3], [-5.92, 5.92, 15.39], [-4.44, 7.4, 15.39], [-4.44, 7.4, 17.48], [-2.96, 5.92, 17.48], [-2.96, 8.87, 19.58], [-4.44, 7.39, 19.58], [-4.44, 7.39, 21.68], [-2.97, 8.87, 21.68], [-2.97, 8.87, 23.78], [-4.45, 7.38, 23.81], [-5.92, 8.88, 7.01], [-4.44, 10.36, 7.0], [-4.44, 10.36, 9.1], [-5.92, 8.88, 9.12], [-5.92, 8.88, 11.2], [-4.44, 10.36, 11.22], [-7.4, 7.4, 13.3], [-8.88, 8.88, 13.3], [-5.92, 8.88, 15.39], [-7.4, 7.4, 15.39], [-7.4, 7.4, 17.48], [-5.92, 5.92, 17.48], [-5.92, 8.87, 19.58], [-4.44, 10.35, 19.58], [-4.44, 10.35, 21.68], [-5.93, 8.87, 21.68], [-5.92, 8.86, 23.76], [-4.45, 10.34, 23.78], [-0.0, 5.92, 7.01], [-1.48, 4.44, 7.0], [-1.48, 4.44, 9.1], [-0.0, 5.92, 9.12], [-0.0, 5.92, 11.2], [-1.48, 4.44, 11.22], [-1.48, 4.44, 13.3], [-2.96, 5.92, 13.3], [-2.96, 2.96, 15.39], [-1.48, 4.44, 15.39], [-1.48, 4.44, 17.48], [0.0, 2.96, 17.48], [0.0, 5.92, 19.58], [-1.48, 4.44, 19.58], [-1.48, 4.44, 21.69], [0.0, 5.91, 21.69], [-0.01, 5.93, 23.79], [-1.48, 4.44, 23.82], [-2.96, 5.92, 7.01], [-1.48, 7.4, 7.0], [-1.48, 7.4, 9.1], [-2.96, 5.92, 9.12], [-2.96, 5.92, 11.2], [-1.48, 7.4, 11.22], [-4.44, 4.44, 13.3], [-5.92, 5.92, 13.3], [-2.96, 5.92, 15.39], [-4.44, 4.44, 15.39], [-4.44, 4.44, 17.48], [0.0, 5.92, 17.48], [-2.96, 5.92, 19.58], [-1.48, 7.39, 19.58], [-1.49, 7.39, 21.68], [-2.96, 5.91, 21.67], [-2.97, 5.92, 23.75], [-1.49, 7.39, 23.77], [2.96, 2.96, 7.01], [1.48, 1.48, 7.0], [1.48, 1.48, 9.1], [2.96, 2.96, 9.12], [2.96, 2.96, 11.2], [1.48, 1.48, 11.22], [1.48, 1.48, 13.3], [0.0, 2.96, 13.3], [0.0, 0.0, 15.39], [1.48, 1.48, 15.39], [1.48, 1.48, 17.48], [-11.84, 14.8, 17.48], [-14.79, 14.8, 19.58], [-13.31, 16.28, 19.59], [-13.31, 16.28, 21.69], [-14.79, 14.8, 21.69], [-14.79, 14.79, 23.79], [-13.31, 16.28, 23.82], [-0.0, 2.96, 7.01], [1.48, 4.44, 7.0], [1.48, 4.44, 9.1], [-0.0, 2.96, 9.12], [-0.0, 2.96, 11.2], [1.48, 4.44, 11.22], [-1.48, 1.48, 13.3], [-2.96, 2.96, 13.3], [0.0, 2.96, 15.39], [-1.48, 1.48, 15.39], [1.48, 4.44, 17.48], [2.96, 2.96, 17.48], [0.0, 2.96, 19.58], [-1.48, 1.48, 19.59], [-1.48, 1.48, 21.69], [0.01, 2.96, 21.69], [0.0, 2.98, 23.77], [-1.48, 1.49, 23.81], [-4.75, 9.25, 46.74], [-4.47, 7.03, 45.98], [-2.26, 6.8, 45.08], [-6.15, 7.73, 42.95], [-2.95, 8.46, 42.13], [-3.65, 5.27, 41.29], [-4.64, 9.22, 39.28], [-4.43, 6.98, 38.45], [-2.17, 6.75, 37.62], [-6.12, 7.74, 35.61], [-2.95, 8.46, 34.77], [-3.65, 5.27, 33.94], [-4.64, 9.22, 31.93], [-4.42, 6.96, 31.13], [-2.19, 6.74, 30.26], [-6.0, 7.79, 28.34], [-5.78, 5.56, 27.38], [-3.51, 5.26, 26.73], [-1.06, 5.55, 46.74], [-0.77, 3.33, 45.98], [1.44, 3.1, 45.08], [-2.45, 4.03, 42.95], [0.75, 4.76, 42.13], [0.05, 1.58, 41.29], [-0.94, 5.53, 39.28], [-0.73, 3.28, 38.45], [1.53, 3.05, 37.62], [-2.42, 4.05, 35.61], [0.75, 4.76, 34.77], [0.05, 1.58, 33.94], [-0.94, 5.53, 31.93], [-0.73, 3.26, 31.14], [1.51, 3.05, 30.27], [-2.4, 3.95, 28.38], [0.68, 4.68, 27.45], [-0.08, 1.38, 26.57], [-12.15, 16.65, 46.74], [-11.87, 14.43, 45.98], [-9.65, 14.2, 45.08], [-13.55, 15.13, 42.95], [-10.34, 15.86, 42.13], [-11.05, 12.67, 41.29], [-12.04, 16.62, 39.28], [-11.82, 14.38, 38.45], [-9.57, 14.15, 37.62], [-13.52, 15.14, 35.61], [-10.34, 15.86, 34.77], [-11.05, 12.67, 33.94], [-12.04, 16.62, 31.93], [-11.81, 14.37, 31.1], [-9.56, 14.17, 30.27], [-13.58, 15.13, 28.32], [-10.42, 15.83, 27.53], [-11.17, 12.67, 26.61], [-8.45, 12.95, 46.74], [-8.17, 10.73, 45.98], [-5.95, 10.5, 45.08], [-9.85, 11.43, 42.95], [-6.65, 12.16, 42.13], [-7.35, 8.97, 41.29], [-8.34, 12.92, 39.28], [-8.12, 10.68, 38.45], [-5.87, 10.45, 37.62], [-9.82, 11.44, 35.61], [-6.65, 12.16, 34.77], [-7.35, 8.97, 33.94], [-8.34, 12.92, 31.93], [-8.11, 10.68, 31.08], [-5.85, 10.47, 30.26], [-9.77, 11.53, 28.21], [-9.44, 9.29, 27.36], [-7.13, 9.11, 26.71]], "largest_force_eV_per_A": 0.061}, "run_times": ["structure search with the learned potential PET-MAD and D3 (252 atoms): 289 s on 16 vCPUs (AMD EPYC).", "r²SCAN+rVV10 potentials and edges of a bulk crystal in our DFT code, 2 runs (2 to 3 atoms): 6 to 14 s each on 16 vCPUs (Intel Xeon).", "HSE06 band edges of a bulk crystal in our DFT code, 2 runs (2 to 3 atoms): 4 to 12 s each on 16 vCPUs (AMD EPYC).", "r²SCAN+rVV10 relaxation of a slab in our DFT code, 3 runs (72 to 252 atoms): 290 to 1,679 s each on 16 vCPUs (Intel Xeon).", "r²SCAN+rVV10 single point of a slab in our DFT code, 3 runs (72 to 252 atoms): 154 to 714 s each on 16 vCPUs (AMD EPYC, Intel Xeon)."]}